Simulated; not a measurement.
{"property": "nucleation of a metal on a surface: a small cluster, flat against heaped", "metal": "Au", "atoms": 5, "substrate": "Ru(0001), with a quarter layer of O in hcp hollows (2×2)", "series": ["Au clusters on Ru(0001), with a quarter layer of O in hcp hollows (2×2), by the number of atoms", "Clusters of 5 atoms on Ru(0001), with a quarter layer of O in hcp hollows (2×2), by the metal", "Clusters of 5 Au atoms, by the substrate"], "slab": "The slab was cut from the bulk crystal, with 4 atomic layers. The lowest 2 are held at the bulk's places. Its cell has 68 atoms.", "method": "Plane-wave PAW DFT, with a dipole correction, a 3×3 k-mesh and 0.15 eV of Gaussian smearing, from which the energies are extrapolated to none. r²SCAN+rVV10 (cutoff 570 eV) chose the structures. RPBE (510 eV) and PBEsol (510 eV) relaxed those again wherever they give a value, with no wider search. All are on r²SCAN+rVV10's lattice. In the DFT code each final energy had a search for lower electronic states with collinear spins, which doesn't try every magnetic order. There is no spin–orbit, zero-point or thermal term, and no vibrations were calculated. The free atom is in each method's lowest state, which needn't be the real atom's.", "search": "The learned potentials PET-MAD-S v1.6.0 and PET-OMat-S v1.0.0 (with D3) and a third one relaxed 470 random, grown and altered starts, and any that split or came within 4.3 Å of its periodic image was dropped. r²SCAN+rVV10 at 450 eV on a 2×2 k-mesh shifted off Γ began to relax 19 of their low structures, and went on with 7, of which 4 had the full settings. A potential also chose some of the relaxations' steps, but every structure here ends on DFT's own forces (at most 0.06 eV/Å, or 0.08 in the other relaxed methods).", "definitions": "A cluster is heaped if an atom sits on top of others, or stands over 1.2 Å above one and clearly further from the slab, so an upright one counts. Any other is called flat, and can be tilted, puckered or even three-dimensional. Either may be a saddle. One under which a bond of the slab has parted counts apart, as reacted. Reactions, alloying and defects weren't searched for. But for their difference, the energies are of the lower of flat and heaped, and a positive binding is a gain.", "known_errors": "This method missed our own marks against measurements. In r²SCAN+rVV10, dimers' binding on metals had a median error of 47% (0.09 eV; always guessing the measured median gives 34%), too strong in 6 of 14, with the right sign in 10 of 11 changes over 0.1 eV. Lone atoms' binding, nearly all on metals, had a median error of 26% (0.53 eV; always guessing the measured median gives 15%), too strong in 21 of 26, with the right sign in 48 of 62 changes over 0.1 eV. Whether the flat cluster of six is the lower gave the observed wetting in 50 of 59 pairs, and wrongly said 'wets' in 9 and 'does not wet' in 0, while guessing that metals alone are wetted gets 50. No nitride, silica or passivated face was among these. A search of twice the effort from another seed, on 25 random pairs of this sort, ended over 0.1 eV lower for 8 of 129 structures and as much higher for 1 (by at most 1.2 eV, or 11% of that one's binding against free atoms). It found 6 forms that the first hadn't, and missed 3. With a denser mesh (and a metal one layer thicker) or a wider sheet, the binding per atom of 12 clusters of four against free atoms moved by at most 0.09 eV (2%). Heaped less flat moved by at most 0.11 eV (10% of its mean size), but for one case whose new search missed the lowest heap, by 2.0 eV.", "doubts": ["Some of these results are doubtful; see the notes after them."], "energies_eV": {"heaped less flat, for the whole cluster (positive if flat is lower)": {"r²SCAN+rVV10": 0.32, "RPBE": -0.14, "PBEsol": 0.26}, "binding per atom, against lone adatoms": {"r²SCAN+rVV10": 0.2, "RPBE": 0.06, "PBEsol": 0.21}, "binding of the last atom, against a lone adatom": {"r²SCAN+rVV10": 0.22, "RPBE": -0.05, "PBEsol": 0.32}, "energy per atom over the bulk metal": {"r²SCAN+rVV10": 0.4, "RPBE": 0.26, "PBEsol": 0.39}, "binding per atom, against free atoms": {"r²SCAN+rVV10": 3.41, "RPBE": 2.2, "PBEsol": 3.35}, "binding against two clusters, of 3 and 2 atoms": {"r²SCAN+rVV10": 0.4, "RPBE": 0.12, "PBEsol": 0.44}}, "agreement_on_the_sign": {"heaped less flat, for the whole cluster (positive if flat is lower)": "the methods disagree", "binding per atom, against lone adatoms": "all 3 methods agree"}, "structures_in_r²SCAN+rVV10": {"surface_cell_ang": [[10.79, 0.0], [-5.39, 9.34]], "flat": {"shape": "planar", "raised_atoms": 0, "distances_between_neighbours_ang": [2.74, 2.74, 2.78, 2.78, 2.78, 2.88], "each_atom's_nearest_in_the_slab_ang": ["Ru 2.73, Ru 2.74, Ru 2.74, O 3.01, O 3.04", "Ru 2.71, Ru 2.72, Ru 2.80, O 2.96, O 3.03", "Ru 2.71, Ru 2.72, Ru 2.80, O 2.96, O 3.03", "Ru 2.73, Ru 2.74, Ru 2.74, O 3.01, O 3.04", "Ru 2.88, Ru 2.88, Ru 2.97, O 3.14, O 3.14"], "heights_over_the_clean_slab's_highest_atom_but_H_ang": [1.12, 1.13, 1.13, 1.12, 1.33], "largest_move_of_a_slab_atom_but_H_ang": 0.15, "bader_charge_e": -0.63, "atoms'_Hirshfeld_moments_muB": [0.0, 0.0, 0.0, 0.0, 0.0], "moment_of_the_cell_muB": 0.0, "work_function_eV": 4.74, "binding_within_the_cluster_lifted_off_and_frozen_eV": 8.33, "binding_of_that_frozen_cluster_to_the_slab_eV": 8.74, "distance_to_its_periodic_image_ang": 5.3, "atoms_from_its_middle_ang": ["Au 1.44 -2.36 -0.04", "Au 1.39 2.36 -0.04", "Au -1.39 2.36 -0.04", "Au -1.44 -2.36 -0.04", "Au 0.00 0.00 0.16"], "nearest_slab_atoms_ang": ["Ru -2.72 1.68 -2.30", "Ru 2.72 1.68 -2.30", "Ru -1.42 3.91 -2.28", "Ru 1.42 3.91 -2.28", "Ru -1.31 -0.79 -2.27", "Ru 1.30 -0.79 -2.27", "Ru 2.70 -3.09 -2.37", "Ru -2.70 -3.09 -2.37", "Ru 0.00 -3.05 -2.28", "Ru 0.00 1.59 -2.35", "O 2.83 0.05 -1.19", "O -2.83 0.05 -1.19", "O 0.00 4.81 -1.16", "O 0.00 -4.79 -1.17"]}, "heaped": {"shape": "three-dimensional", "raised_atoms": 1, "distances_between_neighbours_ang": [2.69, 2.69, 2.7, 2.75, 2.85, 2.91, 2.91], "each_atom's_nearest_in_the_slab_ang": ["Ru 2.67, Ru 2.68, Ru 2.89, O 2.99, O 3.01", "Ru 2.74, Ru 2.74, Ru 2.91, O 3.04, O 3.08", "Ru 2.71, Ru 2.72, Ru 2.74, O 2.97, O 3.03", "Ru 2.68, Ru 2.69, Ru 2.85, O 3.00, O 3.02", "Ru 4.47"], "heights_over_the_clean_slab's_highest_atom_but_H_ang": [1.12, 1.19, 1.1, 1.13, 3.26], "largest_move_of_a_slab_atom_but_H_ang": 0.14, "bader_charge_e": -0.53, "atoms'_Hirshfeld_moments_muB": [0.0, 0.0, 0.0, 0.0, 0.0], "moment_of_the_cell_muB": 0.0, "work_function_eV": 4.69, "binding_within_the_cluster_lifted_off_and_frozen_eV": 7.89, "binding_of_that_frozen_cluster_to_the_slab_eV": 8.86, "distance_to_its_periodic_image_ang": 5.2, "atoms_from_its_middle_ang": ["Au -2.00 0.19 -0.44", "Au 0.90 0.17 -0.37", "Au 2.21 2.58 -0.46", "Au -0.51 -2.30 -0.43", "Au -0.61 -0.65 1.70"], "nearest_slab_atoms_ang": ["Ru -3.23 -0.59 -2.68", "Ru 0.78 -3.04 -2.67", "Ru -1.96 1.65 -2.69", "Ru -1.80 -3.04 -2.67", "Ru 3.49 1.65 -2.66", "Ru 2.18 4.02 -2.77", "Ru 0.88 1.66 -2.67", "Ru 2.19 -0.57 -2.67", "Ru -0.52 -0.66 -2.76", "O 4.97 2.47 -1.55", "O -0.60 2.57 -1.58", "O 2.28 -2.26 -1.56", "O -3.31 -2.27 -1.56"]}}, "lone_adatom": {"binding_against_the_free_atom_eV": {"r²SCAN+rVV10": 3.22, "RPBE": 2.14, "PBEsol": 3.14}, "in_r²SCAN+rVV10": {"each_atom's_nearest_in_the_slab_ang": ["Ru 2.68, Ru 2.68, Ru 2.68"], "heights_over_the_clean_slab's_highest_atom_but_H_ang": [1.09], "largest_move_of_a_slab_atom_but_H_ang": 0.06, "bader_charge_e": -0.16, "atoms'_Hirshfeld_moments_muB": [0.0], "moment_of_the_cell_muB": 0.0, "work_function_eV": 4.91}}, "free_atom's_unpaired_electrons": {"r²SCAN+rVV10": 1.0, "RPBE": 1.0, "PBEsol": 1.0}, "bulk_metal_cohesive_energy_eV": {"r²SCAN+rVV10": 3.82, "RPBE": 2.46, "PBEsol": 3.73}, "clean_slab_in_r²SCAN+rVV10": {"work_function_eV": 5.3}, "other_runs": "Those of the lone adatom, the clean slab and the other references are in this pair's record of two atoms, and each smaller cluster's in its own.", "notes_on_the_results": {"doubts": ["With 4 and 5 Au a learned potential gave a lower structure that came too near its periodic image, such as an endless chain, so a larger cell may hold a lower and longer shape.", "The clean slab is magnetic in r²SCAN+rVV10, which may be an artefact, and the energies there include whatever of that magnetism the metal quenches."]}, "run_times": ["relaxations with a learned potential, and not DFT, 5 runs (73 atoms): 1 to 16 s each on one shared H100.", "search for a cluster's structures on the learned potential PET-MAD-S v1.6.0 (73 atoms): 340 s on 8 vCPUs (AMD EPYC).", "search for a cluster's structures on the learned potential PET-OMat-S v1.0.0 (73 atoms): 271 s on 8 vCPUs (AMD EPYC).", "r²SCAN+rVV10 points of a first look at a cluster, in the DFT code, 9 runs (73 atoms): 88 to 395 s each on 8 vCPUs (AMD EPYC, AMD EPYC 9755, Intel Xeon).", "r²SCAN+rVV10 points of a first look at a cluster (first steps chosen on PET-MAD-S v1.6.0, corrected to them), in the DFT code, 6 runs (73 atoms): 78 to 156 s each on 8 vCPUs (AMD EPYC, AMD EPYC 9755).", "r²SCAN+rVV10 points of a first look at a cluster (first steps chosen on PET-OMat-S v1.0.0, corrected to them), in the DFT code, 4 runs (73 atoms): 71 to 314 s each on 8 vCPUs (AMD EPYC, AMD EPYC 9755, Intel Xeon).", "r²SCAN+rVV10 points that relax a cluster, with the search for lower states (first steps chosen on PET-MAD-S v1.6.0, corrected to them), in the DFT code, 2 runs (73 atoms): 2,425 to 4,440 s each on 16 vCPUs (Intel Xeon).", "r²SCAN+rVV10 points that relax a cluster, with the search for lower states (first steps chosen on PET-OMat-S v1.0.0, corrected to them), in the DFT code (73 atoms): 5,542 s on 16 vCPUs (Intel Xeon).", "r²SCAN+rVV10 points that relax a cluster, with the search for lower states, in the DFT code (73 atoms): 3,215 s on 16 vCPUs (Intel Xeon).", "RPBE points that relax a cluster, with the search for lower states (first steps chosen on PET-MAD-S v1.6.0, corrected to them), in the DFT code (73 atoms): 351 s on 16 vCPUs (AMD EPYC).", "PBEsol points that relax a cluster, with the search for lower states (first steps chosen on PET-MAD-S v1.6.0, corrected to them), in the DFT code (73 atoms): 438 s on 16 vCPUs (Intel Xeon).", "r²SCAN+rVV10 single points of a cluster lifted off its slab, with the search for lower states, in the DFT code, 2 runs (5 atoms): 152 to 247 s each on 8 vCPUs (AMD EPYC 9755, Intel Xeon).", "RPBE points that relax a cluster, with the search for lower states (first steps chosen on PET-OMat-S v1.0.0, corrected to them), in the DFT code (73 atoms): 727 s on 16 vCPUs (Intel Xeon Platinum 8488C).", "PBEsol points that relax a cluster, with the search for lower states (first steps chosen on PET-OMat-S v1.0.0, corrected to them), in the DFT code (73 atoms): 668 s on 16 vCPUs (Intel Xeon)."]}